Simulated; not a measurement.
{"series": "The (11-20) films of MoP (WC type), with N on the upper face", "what_changes": "the thickness", "about": "These values are gathered from the members' own records, and the series may have further members that aren't given here. A pair of members is compared in the methods that have both. The methods disagree on it if two put it in opposite orders, each by more than any stated margin, and it's otherwise too close to tell if one is within that margin. Signs are counted likewise. A percentage is null where the mean size is within the margin. Agreement between methods doesn't show that they're right.", "quantities": [{"quantity": "the ballistic conductance per area along [0001], in 1/(fΩ m²)", "methods_and_checks": [{"for": ["0.65 nm, of Mo4NP4"], "about": "Plane-wave DFT in VASP, for perfect, free-standing cuts through the crystal, relaxed in r²SCAN, and scaled to each other method's lattice. The cover has one atom in each repeat of the bare film, or 5.6 per nm². It's perfectly ordered, so it changes the bands but scatters nothing. Its atoms lie 3.2 Å apart, in rows that are 5.6 Å apart and run at 0° to [0001] and 90° to [1-100]. Sizes are nominal. The ballistic conductance counts the open channels at 300 K, and isn't a resistivity. It hasn't been checked against measurements."}, {"for": ["1.13 nm, of Mo7NP7"], "about": "Plane-wave DFT in VASP, for perfect, free-standing cuts through the crystal, relaxed in r²SCAN, and scaled to each other method's lattice. The cover has one atom in each repeat of the bare film, or 5.6 per nm². It's perfectly ordered, so it changes the bands but scatters nothing. Its atoms lie 3.2 Å apart, in rows that are 5.6 Å apart and run at 0° to [0001] and 90° to [1-100]. PBEsol+SOC has spin–orbit coupling. Sizes are nominal. The ballistic conductance counts the open channels at 300 K, and isn't a resistivity. It hasn't been checked against measurements."}], "members": [{"member": "0.65 nm, of Mo4NP4", "note": "It has moments in r²SCAN, unlike the bulk in these runs. r²SCAN tends to overestimate a metal's moments, so they may be too large or spurious. The methods differ by over half on the largest moment, which is part of their spread.", "r²SCAN": 0.313, "PBEsol": 0.644, "RPBE": 0.636}, {"member": "1.13 nm, of Mo7NP7", "note": "It has moments in r²SCAN, unlike the bulk in these runs. r²SCAN tends to overestimate a metal's moments, so they may be too large or spurious. The methods differ by over half on the largest moment, which is part of their spread. Of the bare film. In PBEsol and RPBE the conductance changes by over half within 0.1 eV of the chemical potential, so a small error in the levels would move it much.", "r²SCAN": 0.416, "PBEsol": 0.486, "RPBE": 0.45, "PBEsol+SOC": 0.48}], "agreement": {"margin": 0.02, "all methods": {"on_each_member's_sign": {"agree": 2, "disagree": 0}, "on_each_pair's_order": {"agree": 0, "disagree": 1}}, "PBEsol against r²SCAN": {"on_each_member's_sign": {"agree": 2, "disagree": 0}, "on_each_pair's_order": {"agree": 0, "disagree": 1}, "mean_difference": 0.201, "mean_absolute_difference_as_percent_of_the_mean_size": 55.0, "mean_absolute_difference_in_changes_between_members_as_percent_of_their_mean_size": 253.4}, "RPBE against r²SCAN": {"on_each_member's_sign": {"agree": 2, "disagree": 0}, "on_each_pair's_order": {"agree": 0, "disagree": 1}, "mean_difference": 0.179, "mean_absolute_difference_as_percent_of_the_mean_size": 49.0, "mean_absolute_difference_in_changes_between_members_as_percent_of_their_mean_size": 280.6}}}, {"quantity": "the ballistic conductance per area along [1-100], in 1/(fΩ m²)", "methods_and_checks": [{"for": ["0.65 nm, of Mo4NP4"], "about": "Plane-wave DFT in VASP, for perfect, free-standing cuts through the crystal, relaxed in r²SCAN, and scaled to each other method's lattice. The cover has one atom in each repeat of the bare film, or 5.6 per nm². It's perfectly ordered, so it changes the bands but scatters nothing. Its atoms lie 3.2 Å apart, in rows that are 5.6 Å apart and run at 0° to [0001] and 90° to [1-100]. Sizes are nominal. The ballistic conductance counts the open channels at 300 K, and isn't a resistivity. It hasn't been checked against measurements."}, {"for": ["1.13 nm, of Mo7NP7"], "about": "Plane-wave DFT in VASP, for perfect, free-standing cuts through the crystal, relaxed in r²SCAN, and scaled to each other method's lattice. The cover has one atom in each repeat of the bare film, or 5.6 per nm². It's perfectly ordered, so it changes the bands but scatters nothing. Its atoms lie 3.2 Å apart, in rows that are 5.6 Å apart and run at 0° to [0001] and 90° to [1-100]. PBEsol+SOC has spin–orbit coupling. Sizes are nominal. The ballistic conductance counts the open channels at 300 K, and isn't a resistivity. It hasn't been checked against measurements."}], "members": [{"member": "0.65 nm, of Mo4NP4", "note": "It has moments in r²SCAN, unlike the bulk in these runs. r²SCAN tends to overestimate a metal's moments, so they may be too large or spurious. The methods differ by over half on the largest moment, which is part of their spread.", "r²SCAN": 0.331, "PBEsol": 0.374, "RPBE": 0.362}, {"member": "1.13 nm, of Mo7NP7", "note": "It has moments in r²SCAN, unlike the bulk in these runs. r²SCAN tends to overestimate a metal's moments, so they may be too large or spurious. The methods differ by over half on the largest moment, which is part of their spread. Of the bare film. In PBEsol and RPBE the conductance changes by over half within 0.1 eV of the chemical potential, so a small error in the levels would move it much.", "r²SCAN": 0.264, "PBEsol": 0.304, "RPBE": 0.285, "PBEsol+SOC": 0.3}], "agreement": {"margin": 0.02, "all methods": {"on_each_member's_sign": {"agree": 2, "disagree": 0}, "on_each_pair's_order": {"agree": 1, "disagree": 0}}, "PBEsol against r²SCAN": {"on_each_member's_sign": {"agree": 2, "disagree": 0}, "on_each_pair's_order": {"agree": 1, "disagree": 0}, "mean_difference": 0.0415, "mean_absolute_difference_as_percent_of_the_mean_size": 13.9, "mean_absolute_difference_in_changes_between_members_as_percent_of_their_mean_size": 4.5}, "RPBE against r²SCAN": {"on_each_member's_sign": {"agree": 2, "disagree": 0}, "on_each_pair's_order": {"agree": 1, "disagree": 0}, "mean_difference": 0.026, "mean_absolute_difference_as_percent_of_the_mean_size": 8.7, "mean_absolute_difference_in_changes_between_members_as_percent_of_their_mean_size": 14.9}}}, {"quantity": "the adsorption energy over half a molecule, in eV", "methods_and_checks": [{"for": ["0.65 nm, of Mo4NP4"], "about": "Plane-wave DFT in VASP, for perfect, free-standing cuts through the crystal, relaxed in r²SCAN, and scaled to each other method's lattice. The cover has one atom in each repeat of the bare film, or 5.6 per nm². It's perfectly ordered, so it changes the bands but scatters nothing. Its atoms lie 3.2 Å apart, in rows that are 5.6 Å apart and run at 0° to [0001] and 90° to [1-100]. Sizes are nominal. The ballistic conductance counts the open channels at 300 K, and isn't a resistivity. It hasn't been checked against measurements."}, {"for": ["1.13 nm, of Mo7NP7"], "about": "Plane-wave DFT in VASP, for perfect, free-standing cuts through the crystal, relaxed in r²SCAN, and scaled to each other method's lattice. The cover has one atom in each repeat of the bare film, or 5.6 per nm². It's perfectly ordered, so it changes the bands but scatters nothing. Its atoms lie 3.2 Å apart, in rows that are 5.6 Å apart and run at 0° to [0001] and 90° to [1-100]. PBEsol+SOC has spin–orbit coupling. Sizes are nominal. The ballistic conductance counts the open channels at 300 K, and isn't a resistivity. It hasn't been checked against measurements."}], "members": [{"member": "0.65 nm, of Mo4NP4", "note": "It has moments in r²SCAN, unlike the bulk in these runs. r²SCAN tends to overestimate a metal's moments, so they may be too large or spurious. The methods differ by over half on the largest moment, which is part of their spread.", "r²SCAN": -0.48, "PBEsol": -0.55, "RPBE": -0.11}, {"member": "1.13 nm, of Mo7NP7", "note": "It has moments in r²SCAN, unlike the bulk in these runs. r²SCAN tends to overestimate a metal's moments, so they may be too large or spurious. The methods differ by over half on the largest moment, which is part of their spread. Of the bare film. In PBEsol and RPBE the conductance changes by over half within 0.1 eV of the chemical potential, so a small error in the levels would move it much.", "r²SCAN": -0.5, "PBEsol": -0.67, "RPBE": -0.22}], "agreement": {"margin": 0.03, "all methods": {"on_each_member's_sign": {"agree": 2, "disagree": 0}, "on_each_pair's_order": {"agree": 0, "disagree": 0, "too_close_to_tell": 1}}, "PBEsol against r²SCAN": {"on_each_member's_sign": {"agree": 2, "disagree": 0}, "on_each_pair's_order": {"agree": 0, "disagree": 0, "too_close_to_tell": 1}, "mean_difference": -0.12, "mean_absolute_difference_as_percent_of_the_mean_size": 24.5, "mean_absolute_difference_in_changes_between_members_as_percent_of_their_mean_size": null}, "RPBE against r²SCAN": {"on_each_member's_sign": {"agree": 2, "disagree": 0}, "on_each_pair's_order": {"agree": 0, "disagree": 0, "too_close_to_tell": 1}, "mean_difference": 0.325, "mean_absolute_difference_as_percent_of_the_mean_size": 66.3, "mean_absolute_difference_in_changes_between_members_as_percent_of_their_mean_size": null}}}]}